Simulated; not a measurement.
{"subject": "Diffusion of Cl in place of Ni, with one Ni vacancy, along the Σ9 (221)[1-10] symmetric tilt boundary of NiAl (CsCl type)", "series": ["Vacancies, alone or with a guest, diffusing along the Σ9 (221)[1-10] symmetric tilt boundary of NiAl (CsCl type), in which the moving element changes", "Diffusion of Cl in place of Ni, with one Ni vacancy, along grain boundaries of NiAl (CsCl type), in which the boundary changes"], "method": "Plane-wave PAW r²SCAN, at a cutoff of 480 eV, with no spin–orbit coupling, zero-point energy, tunnelling or entropy. The periodic cell has 168 sites and one defect, 8.6 Å from its images. Its size is fixed, as are the atoms at its second boundary, 13.9 Å away. The perfect crystal's cell has 128 sites, and meshes that are about as dense. A learned potential proposed the defect's forms and the hops between them, some of several atoms at once, within about 4.5 Å of the boundary. An optimiser of ours then relaxed on r²SCAN's forces the forms that might be lowest, and the forms and saddles of the lowest routes, aiming at 0.03 eV/Å, on 5 k-points and with a Gaussian smearing of 0.25 eV. Those runs had no spin. It passed by those of the host's hops that the potential, corrected by the case's DFT results, put about 0.3 eV or more under their route's top. For some lesser hop it found only a path that stays under the route's top, and no saddle. Hops in which atoms pass from site to site in a ring round the cell, or that take an antisite about half its width from the rest of the defect, were left out. Each relaxed hop was traced from end to end, in steps that move no atom by more than about 1 Å, so a short one may have no points but its ends and its top. No frequencies were calculated. Each energy is a single point on 30 k-points, with a search for lower electronic states, extrapolated from a smearing of 0.15 eV. There the program solves a few k-points and interpolates to the rest, and the search's trials take a coarser mesh. The other methods are such single points on r²SCAN's deciding structures, on 30 k-points, scaled to their own volume of NiAl: PBEsol (390 eV, lengths × 0.9993) and RPBE (390 eV, lengths × 1.0186). Lengths, charges and moments are r²SCAN's. A route is a chain of hops that carries Cl on without end, at least partly along the named direction, and its migration barrier is its highest point over that defect's lowest form. A guest and its vacancy or extra atom travel together, within about half the cell's width, so routes on which they part are left out. Of the host's atoms only Ni was sent from site to site, so forms and routes with antisites weren't sought, though any that turned up count. They could raise or lower the barrier. Each migration barrier counts from the lowest state in its own cell, so where the boundary binds the mover it can have a higher one than the crystal and still carry more.", "known_errors": "In random cases without a gap, a second search, twice as hard and on another potential, changed the easiest direction's value by 0.03 eV on average (2% of the mean value), and by over 0.1 eV in 4 of 32, and the other direction's by 0.02 eV on average (1% of the mean value), and by over 0.1 eV in 3 of 32. In tests, mostly of metals' grain boundaries, a new search in a cell of about twice the area changed the easiest direction's value by 0.15 eV on average (8% of the mean value), and by over 0.1 eV in 7 of 12, and the other direction's by 0.13 eV on average (6% of the mean value), and by over 0.1 eV in 3 of 11. One ordered boundary or interface at 0 K isn't a real one, which is more disordered and has many routes. ", "lab_check": "Too few measurements could be compared to pass or fail our migration barriers in conducting compounds. The mean error of r²SCAN was 1.56 eV for 3 loosely measured activation energies of guests in films of TiN (205% of their size, with all of ours too high). Such measurements disagree widely, and a film may have open gaps between its grains.", "clean_boundary": {"method": "r²SCAN", "crystal": "CsCl type", "sigma": 9, "disorientation_deg": 38.94, "energy_J_m2": 1.198, "excess_volume_A": 0.5, "roomiest_hole_radius_A": 2.11, "roomiest_hole_radius_in_the_bulk_A": 1.6, "repeat_in_coincidence_cells": 1, "found_by": "A search of 5,180 trials on interatomic potentials, ranked by the learned PET-MAD, varied the grains' slide, the boundary's number of atoms and its repeat, at the crystal's composition. r²SCAN relaxed the lowest candidates, and this is the lowest of those that ended soundly, or the simplest that ties with it. Another form lies within 3% of its energy."}, "doubts": ["At the boundary a lone Ni vacancy's lowest route passes through antisites in r²SCAN. Those weren't sought systematically beside the guest, so the guest's barrier may be too high, and its values don't compare with that vacancy's.", "Some of these results are doubtful; see the notes after them."], "in_the_perfect_crystal": [{"defect": "Cl in place of Ni, with one Ni vacancy", "searched": {"PET-MAD": {"starts": 20, "forms": 4, "paths": 14}, "r²SCAN": {"forms": 2, "paths": 1}}, "forms": [{"form": "A", "Cl": {"neighbours_A": {"Al": [2.33, 2.33, 2.34, 2.34]}, "next_atom_beyond_those_A": 3.0, "Voronoi_volume_A3": 14.9, "from_the_nearest_Ni_site_A": 0.77, "Bader_charge_e": -1.24}, "emptiest_Ni_site_before_it_was_emptied": {"neighbours_A": {"Al": [2.48, 2.48, 2.48, 2.48, 2.48, 2.48, 2.48, 2.48], "Ni": [2.86, 2.86, 2.86, 2.86, 2.86, 2.86]}, "next_atom_beyond_those_A": 4.05, "Voronoi_volume_A3": 11.7}, "nearest_atom_to_that_site_now_A": 2.09, "Cl_to_that_A": 2.09, "over_the_lowest_form_eV": {"r²SCAN": 0.0}}, {"form": "B", "Cl": {"neighbours_A": {"Al": [2.41, 2.44, 2.58, 2.58, 2.61, 2.61, 2.78, 2.81], "Ni": [2.82, 2.83, 2.95, 3.0, 3.14, 3.15]}, "next_atom_beyond_those_A": 3.77, "Voronoi_volume_A3": 13.3, "from_the_nearest_Ni_site_A": 0.26, "Bader_charge_e": -1.2}, "emptiest_Ni_site_before_it_was_emptied": {"neighbours_A": {"Al": [2.48, 2.48, 2.48, 2.48, 2.48, 2.48, 2.48, 2.48], "Ni": [2.86, 2.86, 2.86, 2.86, 2.86, 2.86]}, "next_atom_beyond_those_A": 4.05, "Voronoi_volume_A3": 11.7}, "nearest_atom_to_that_site_now_A": 2.33, "Cl_to_that_A": 4.31, "over_the_lowest_form_eV": {"r²SCAN": 0.52}}], "main_hops": [{"hop": 1, "between_forms": ["A", "B"], "atoms_that_move_A": [["Ni", 2.96], ["Cl", 0.97]], "Cl_at_the_top": {"neighbours_A": {"Al": [2.29, 2.31]}, "next_atom_beyond_those_A": 2.54, "Voronoi_volume_A3": 13.9}, "top_over_its_two_ends_eV": {"r²SCAN": [3.03, 2.51]}, "top_over_the_lowest_form_eV": {"r²SCAN": 3.03}}], "lowest_route_in_any_direction": {"hops_in_a_repeat": 5, "repeat_A": 2.86, "highest_hop": 1, "migration_barrier_eV": {"r²SCAN": 3.03, "PBEsol": 2.79, "RPBE": 2.58}}}], "at_the_boundary": [{"defect": "Cl in place of Ni, with one Ni vacancy", "searched": {"PET-MAD": {"starts": 112, "forms": 155, "paths": 517}, "r²SCAN": {"forms": 16, "paths": 9, "further_tops_looked_at": 15}}, "forms": [{"form": "A", "Cl": {"height_A": 0.65, "neighbours_A": {"Ni": [2.27, 2.27]}, "next_atom_beyond_those_A": 2.76, "Voronoi_volume_A3": 17.0, "from_the_nearest_Ni_site_A": 1.29}, "antisites": ["Al on Ni, 4.8 Å from the empty site"], "atoms_between_sites": ["Cl"], "element_of_the_empty_site": "Ni", "emptiest_Ni_site_before_it_was_emptied": {"height_A": 1.28, "neighbours_A": {"Al": [2.34, 2.39, 2.56, 2.56, 2.58, 2.58, 2.79], "Ni": [2.43, 2.55, 2.62, 2.62]}, "next_atom_beyond_those_A": 3.68, "Voronoi_volume_A3": 12.0}, "nearest_atom_to_that_site_now_A": 0.16, "Cl_to_that_A": 3.49, "host_atoms_well_off_their_sites": 1, "over_the_lowest_form_eV": {"r²SCAN": 0.0}}, {"form": "B", "Cl": {"height_A": 0.6, "neighbours_A": {"Ni": [2.26], "Al": [2.52, 2.52]}, "next_atom_beyond_those_A": 2.88, "Voronoi_volume_A3": 18.4, "from_the_nearest_Ni_site_A": 1.33}, "antisites": ["Al on Ni, 4.7 Å from the empty site"], "atoms_between_sites": ["Cl"], "element_of_the_empty_site": "Ni", "emptiest_Ni_site_before_it_was_emptied": {"height_A": 1.39, "neighbours_A": {"Al": [2.37, 2.37, 2.39, 2.62, 2.64, 2.64, 2.83], "Ni": [2.4, 2.48, 2.59, 2.59, 2.79]}, "next_atom_beyond_those_A": 3.91, "Voronoi_volume_A3": 11.5}, "nearest_atom_to_that_site_now_A": 0.14, "Cl_to_that_A": 3.37, "host_atoms_well_off_their_sites": 1, "over_the_lowest_form_eV": {"r²SCAN": 0.06}}, {"form": "C", "Cl": {"height_A": 1.97, "neighbours_A": {"Al": [2.32], "Ni": [2.34, 2.37]}, "next_atom_beyond_those_A": 2.66, "Voronoi_volume_A3": 15.1, "from_the_nearest_Ni_site_A": 0.88, "Bader_charge_e": -1.0}, "emptiest_Ni_site_before_it_was_emptied": {"height_A": 1.56, "neighbours_A": {"Al": [2.39, 2.39, 2.43, 2.46, 2.55, 2.62, 2.76, 2.76], "Ni": [2.59, 2.59, 2.69, 3.09, 3.09]}, "next_atom_beyond_those_A": 4.03, "Voronoi_volume_A3": 12.2}, "nearest_atom_to_that_site_now_A": 1.8, "Cl_to_that_A": 4.36, "over_the_lowest_form_eV": {"r²SCAN": 1.16}}, {"form": "D", "Cl": {"height_A": 1.89, "neighbours_A": {"Ni": [2.2, 2.45], "Al": [2.32, 2.49, 2.54]}, "next_atom_beyond_those_A": 2.89, "Voronoi_volume_A3": 14.2, "from_the_nearest_Ni_site_A": 0.88, "Bader_charge_e": -1.08}, "emptiest_Ni_site_before_it_was_emptied": {"height_A": 1.39, "neighbours_A": {"Al": [2.37, 2.37, 2.39, 2.62, 2.64, 2.64, 2.83], "Ni": [2.4, 2.48, 2.59, 2.59, 2.79]}, "next_atom_beyond_those_A": 3.91, "Voronoi_volume_A3": 11.5}, "nearest_atom_to_that_site_now_A": 2.23, "Cl_to_that_A": 4.43, "over_the_lowest_form_eV": {"r²SCAN": 1.24}}, {"form": "E", "Cl": {"height_A": 0.75, "neighbours_A": {"Ni": [2.18, 2.27], "Al": [2.34]}, "next_atom_beyond_those_A": 2.6, "Voronoi_volume_A3": 15.5, "from_the_nearest_Ni_site_A": 2.05}, "antisites": ["Al on Ni, 4.7 Å from the empty site"], "atoms_between_sites": ["Al", "Cl"], "element_of_the_empty_site": "Ni", "emptiest_Ni_site_before_it_was_emptied": {"height_A": 2.77, "neighbours_A": {"Al": [2.38, 2.42, 2.47, 2.47, 2.51, 2.51, 2.51], "Ni": [2.48, 2.69, 2.76, 2.76, 2.89]}, "next_atom_beyond_those_A": 3.63, "Voronoi_volume_A3": 11.8}, "nearest_atom_to_that_site_now_A": 2.28, "Cl_to_that_A": 2.44, "host_atoms_well_off_their_sites": 2, "over_the_lowest_form_eV": {"r²SCAN": 1.28}}, {"form": "F", "Cl": {"height_A": 1.53, "neighbours_A": {"Al": [2.36, 2.45], "Ni": [2.38, 2.4]}, "next_atom_beyond_those_A": 2.77, "Voronoi_volume_A3": 16.3, "from_the_nearest_Ni_site_A": 1.19}, "antisites": ["Al on Ni, 4.7 Å from the empty site"], "atoms_between_sites": ["Cl", "Ni"], "element_of_the_empty_site": "Ni", "emptiest_Ni_site_before_it_was_emptied": {"height_A": 2.77, "neighbours_A": {"Al": [2.38, 2.42, 2.47, 2.47, 2.51, 2.51, 2.51], "Ni": [2.48, 2.69, 2.76, 2.76, 2.89]}, "next_atom_beyond_those_A": 3.63, "Voronoi_volume_A3": 11.8}, "nearest_atom_to_that_site_now_A": 0.16, "Cl_to_that_A": 4.17, "host_atoms_well_off_their_sites": 2, "over_the_lowest_form_eV": {"r²SCAN": 1.88}}, {"form": "G", "Cl": {"height_A": 0.59, "neighbours_A": {"Al": [2.25, 2.39, 2.41]}, "next_atom_beyond_those_A": 2.71, "Voronoi_volume_A3": 16.1, "from_the_nearest_Ni_site_A": 1.1}, "emptiest_Ni_site_before_it_was_emptied": {"height_A": 2.77, "neighbours_A": {"Al": [2.38, 2.42, 2.47, 2.47, 2.51, 2.51, 2.51], "Ni": [2.48, 2.69, 2.76, 2.76, 2.89]}, "next_atom_beyond_those_A": 3.63, "Voronoi_volume_A3": 11.8}, "nearest_atom_to_that_site_now_A": 2.28, "Cl_to_that_A": 4.61, "host_atoms_well_off_their_sites": 1, "over_the_lowest_form_eV": {"r²SCAN": 2.44}}], "main_hops": [{"hop": 1, "between_forms": ["E", "D"], "atoms_that_move_A": [["Al", 2.11], ["Cl", 1.83]], "Cl_at_the_top": {"height_A": 1.76, "neighbours_A": {"Ni": [2.16], "Al": [2.27, 2.38]}, "next_atom_beyond_those_A": 2.63, "Voronoi_volume_A3": 15.1}, "top_over_its_two_ends_eV": {"r²SCAN": [0.7, 0.74]}, "top_over_the_lowest_form_eV": {"r²SCAN": 1.99}}, {"hop": 2, "between_forms": ["C", "D"], "atoms_that_move_A": [["Ni", 2.58]], "Ni_at_the_top": {"height_A": 1.64, "neighbours_A": {"Al": [2.26, 2.31, 2.34, 2.36], "Ni": [2.37]}, "next_atom_beyond_those_A": 2.79, "Voronoi_volume_A3": 14.1, "Bader_charge_e": -1.76}, "top_over_its_two_ends_eV": {"r²SCAN": [1.42, 1.33]}, "top_over_the_lowest_form_eV": {"r²SCAN": 2.58}}, {"hop": 3, "between_forms": ["G", "F"], "atoms_that_move_A": [["Al", 2.91], ["Cl", 1.22]], "Cl_at_the_top": {"height_A": 1.1, "neighbours_A": {"Al": [2.27, 2.27]}, "next_atom_beyond_those_A": 2.81, "Voronoi_volume_A3": 17.7}, "top_over_its_two_ends_eV": {"r²SCAN": [0.53, 1.08]}, "top_over_the_lowest_form_eV": {"r²SCAN": 2.97}}], "lowest_route_along_[1-10]": {"hops_in_a_repeat": 12, "repeat_A": {"[1-10]": 4.05, "[11-4]": 0.0}, "highest_hop": 2, "migration_barrier_eV": {"r²SCAN": 2.58, "PBEsol": 2.33, "RPBE": 2.2}}, "lowest_route_along_[11-4]": {"hops_in_a_repeat": 14, "repeat_A": {"[1-10]": 2.02, "[11-4]": 6.08}, "highest_hop": 3, "migration_barrier_eV": {"r²SCAN": 2.97, "PBEsol": 2.92, "RPBE": 2.51}}}], "result": {"in the perfect crystal": {"migration_barrier_eV": {"r²SCAN": 3.03, "PBEsol": 2.79, "RPBE": 2.58}}, "along [1-10]": {"migration_barrier_eV": {"r²SCAN": 2.58, "PBEsol": 2.33, "RPBE": 2.2}}, "along [11-4]": {"migration_barrier_eV": {"r²SCAN": 2.97, "PBEsol": 2.92, "RPBE": 2.51}}, "segregation_energy_eV_negative_if_bound": {"r²SCAN": -1.59, "PBEsol": -1.4, "RPBE": -1.36}, "easiest_top_over_the_lowest_state_in_the_perfect_crystal_eV": {"r²SCAN": 0.99, "PBEsol": 0.93, "RPBE": 0.84}, "easiest_direction_less_the_perfect_crystal_eV": {"r²SCAN": -0.45, "PBEsol": -0.46, "RPBE": -0.39}, "agreement": "The methods agree on the sign. In r²SCAN, PBEsol and RPBE the migration barrier is lower along the boundary. They span 0.07 eV, or 15% of the largest.", "with_the_segregation_energy_counted": {"about": "That difference plus the segregation energy is the change in the activation energy of the flux that this defect carries, while it's dilute and in equilibrium with the perfect crystal. A strongly bound one soon fills its sites, and then gains less. Another defect may carry more.", "easiest_direction_less_the_perfect_crystal_eV": {"r²SCAN": -2.04, "PBEsol": -1.87, "RPBE": -1.74}, "agreement": "The methods agree on the sign. In r²SCAN, PBEsol and RPBE that flux has a lower activation energy along the boundary. They span 0.30 eV, or 15% of the largest."}, "log10_rates": {"about": "The common logarithm of (kT/h) exp(−E/kT), per second, with that migration barrier as E. The prefactor is assumed, and entropies and correlation are left out, so it may be off by a few powers of ten. It's for a defect that is already there.", "at_100_C": {"easiest direction": {"r²SCAN": -22.0, "PBEsol": -18.6, "RPBE": -16.8, "spread": 5.2}, "perfect crystal": {"r²SCAN": -28.0, "PBEsol": -24.8, "RPBE": -22.0, "spread": 6.0}}, "at_400_C": {"easiest direction": {"r²SCAN": -6.2, "PBEsol": -4.3, "RPBE": -3.3, "spread": 2.9}, "perfect crystal": {"r²SCAN": -9.5, "PBEsol": -7.7, "RPBE": -6.2, "spread": 3.3}}}}, "structures": {"of": "Cl in place of Ni, with one Ni vacancy, at the boundary, relaxed in r²SCAN", "cell_A": [[6.075, 6.075, 0.0], [-6.075, 6.075, 0.0], [0.0, 0.0, 27.7289]], "boundary_at_z_A": 13.86, "symbols": "Al Al Al Al Al Al Al Al Al Ni Ni Ni Ni Ni Ni Ni Ni Ni Ni Ni Ni Al Al Al Al Al Al Al Al Al Al Al Al Al Al Al Al Al Al Al Al Al Al Al Al Al Al Al Al Al Al Al Al Al Al Al Al Al Al Al Al Al Al Al Al Al Al Al Al Al Al Al Al Al Al Al Al Al Al Al Al Al Al Al Al Al Al Al Al Al Al Al Al Al Al Al Ni Ni Ni Ni Ni Ni Ni Ni Ni Ni Ni Ni Ni Ni Ni Ni Ni Ni Ni Ni Ni Ni Ni Ni Ni Ni Ni Ni Ni Ni Ni Ni Ni Ni Ni Ni Ni Ni Ni Ni Ni Ni Ni Ni Ni Ni Ni Ni Ni Ni Ni Ni Ni Ni Ni Ni Ni Ni Ni Ni Ni Ni Ni Ni Ni Ni Ni Ni Ni Ni Cl", "lowest_form_A": [[2.02, 10.37, 0.31], [-0.0, 8.34, 27.45], [2.02, 6.4, 27.49], [4.05, 4.29, 0.31], [2.02, 2.27, 27.45], [4.05, 0.33, 27.49], [6.08, 10.37, 0.31], [4.05, 8.34, 27.45], [6.08, 6.4, 27.49], [2.02, 8.18, 1.28], [-0.0, 6.52, 1.34], [-0.0, 10.44, 26.16], [2.02, 12.04, 26.34], [4.05, 2.11, 1.28], [2.02, 0.44, 1.34], [2.02, 4.37, 26.16], [4.05, 5.97, 26.34], [6.08, 8.18, 1.28], [4.05, 6.52, 1.34], [4.05, 10.44, 26.16], [6.08, 12.04, 26.34], [0.0, 11.65, 2.28], [-0.0, 8.8, 2.74], [-0.0, 6.25, 4.0], [2.02, 9.59, 5.04], [2.02, 6.87, 5.94], [-0.0, 10.24, 6.91], [-0.01, 7.56, 7.83], [2.02, 10.92, 8.8], [2.02, 8.18, 9.78], [-0.01, 11.66, 10.9], [0.04, 8.83, 11.65], [2.02, 9.92, 13.55], [0.04, 11.84, 13.66], [-0.38, 7.85, 14.27], [2.02, 6.66, 16.02], [2.02, 9.42, 16.64], [2.02, 12.03, 17.9], [0.01, 8.67, 18.9], [0.0, 11.38, 19.82], [2.02, 7.99, 20.76], [2.02, 10.68, 21.7], [-0.0, 7.31, 22.66], [-0.0, 10.04, 23.65], [2.02, 6.58, 24.75], [2.02, 9.35, 25.51], [2.02, 5.58, 2.28], [2.02, 2.73, 2.74], [2.02, 0.17, 4.01], [4.05, 3.5, 5.03], [4.05, 0.78, 5.95], [2.02, 4.17, 6.9], [2.02, 1.47, 7.83], [4.05, 4.83, 8.76], [4.05, 2.12, 9.78], [2.02, 5.53, 10.81], [2.02, 2.81, 11.63], [4.12, 3.9, 13.48], [2.02, 4.13, 15.17], [2.02, 1.73, 14.14], [4.0, 0.55, 16.18], [4.13, 3.32, 16.77], [4.05, 5.92, 17.9], [2.02, 2.6, 18.91], [2.02, 5.3, 19.83], [4.05, 1.92, 20.79], [4.05, 4.61, 21.72], [2.02, 1.24, 22.66], [2.02, 3.97, 23.65], [4.05, 0.5, 24.75], [4.05, 3.28, 25.51], [4.05, 11.65, 2.28], [4.05, 8.8, 2.74], [4.05, 6.25, 4.0], [6.07, 9.58, 5.03], [6.08, 6.86, 5.95], [4.05, 10.24, 6.92], [4.05, 7.56, 7.83], [6.07, 10.91, 8.76], [6.07, 8.19, 9.78], [4.05, 11.66, 10.9], [4.0, 8.83, 11.65], [5.99, 9.98, 13.48], [4.0, 11.84, 13.66], [4.42, 7.84, 14.27], [6.11, 6.62, 16.18], [5.98, 9.39, 16.77], [6.07, 11.99, 17.9], [4.03, 8.67, 18.9], [4.04, 11.38, 19.82], [6.07, 7.99, 20.79], [6.07, 10.68, 21.72], [4.05, 7.31, 22.66], [4.05, 10.04, 23.65], [6.07, 6.58, 24.75], [6.07, 9.36, 25.51], [2.02, 10.27, 2.74], [2.02, 7.66, 3.66], [-0.0, 10.87, 4.53], [-0.01, 8.23, 5.43], [2.02, 11.6, 6.43], [2.02, 8.89, 7.4], [2.02, 6.2, 8.34], [0.0, 9.6, 9.32], [-0.0, 6.81, 10.13], [2.02, 10.15, 11.13], [-0.03, 6.22, 12.51], [0.05, 9.99, 15.11], [2.02, 11.7, 15.26], [0.02, 7.92, 16.6], [0.02, 10.63, 17.5], [2.02, 7.34, 18.37], [2.02, 10.03, 19.29], [-0.0, 6.64, 20.28], [0.0, 9.34, 21.27], [-0.0, 12.03, 22.24], [2.02, 8.63, 23.17], [2.02, 11.4, 24.02], [-0.0, 8.04, 24.96], [4.05, 4.2, 2.74], [4.05, 1.57, 3.66], [2.02, 4.8, 4.53], [2.02, 2.15, 5.43], [4.04, 5.53, 6.4], [4.05, 2.81, 7.39], [4.05, 0.12, 8.37], [2.02, 3.5, 9.27], [2.02, 0.77, 10.14], [4.04, 4.14, 11.07], [4.05, 1.74, 12.35], [2.02, 0.12, 12.42], [4.13, 5.5, 15.36], [2.02, 1.98, 16.57], [2.02, 4.54, 17.5], [4.04, 1.31, 18.42], [4.05, 3.94, 19.33], [2.02, 0.57, 20.29], [2.02, 3.27, 21.27], [2.02, 5.96, 22.24], [4.05, 2.55, 23.18], [4.05, 5.32, 24.03], [2.02, 1.97, 24.96], [6.08, 10.27, 2.74], [6.08, 7.65, 3.65], [4.05, 10.87, 4.53], [4.05, 8.23, 5.43], [6.08, 11.6, 6.4], [6.07, 8.88, 7.39], [6.07, 6.2, 8.37], [4.04, 9.6, 9.32], [4.05, 6.81, 10.13], [6.08, 10.21, 11.07], [6.07, 7.82, 12.35], [4.07, 6.22, 12.5], [3.99, 9.99, 15.11], [5.99, 11.58, 15.36], [4.02, 7.92, 16.6], [4.02, 10.63, 17.5], [6.07, 7.39, 18.42], [6.07, 10.02, 19.33], [4.05, 6.64, 20.28], [4.04, 9.34, 21.27], [4.05, 12.03, 22.24], [6.07, 8.62, 23.18], [6.07, 11.4, 24.03], [4.05, 8.04, 24.96], [2.02, 6.87, 13.22]], "top_of_the_easiest_route_A": [[2.02, 10.37, 0.31], [0.0, 8.34, 27.45], [2.02, 6.4, 27.49], [4.05, 4.29, 0.31], [2.02, 2.27, 27.45], [4.05, 0.33, 27.49], [6.08, 10.37, 0.31], [4.05, 8.34, 27.45], [6.08, 6.4, 27.49], [2.02, 8.18, 1.28], [0.0, 6.52, 1.34], [0.0, 10.44, 26.16], [2.02, 12.04, 26.34], [4.05, 2.11, 1.28], [2.02, 0.44, 1.34], [2.02, 4.37, 26.16], [4.05, 5.97, 26.34], [6.08, 8.18, 1.28], [4.05, 6.52, 1.34], [4.05, 10.44, 26.16], [6.08, 12.04, 26.34], [-0.0, 11.67, 2.27], [-0.01, 8.82, 2.73], [-0.01, 6.27, 4.0], [2.01, 9.62, 5.02], [2.0, 6.91, 5.94], [-0.03, 10.3, 6.88], [-0.02, 7.59, 7.8], [1.98, 10.97, 8.81], [1.99, 8.28, 9.7], [-0.12, 11.8, 10.75], [-0.12, 8.97, 11.55], [2.06, 9.41, 14.21], [0.04, 11.79, 13.64], [-0.02, 7.73, 14.22], [2.06, 6.54, 16.14], [2.05, 9.36, 16.89], [2.04, 11.94, 17.93], [0.02, 8.6, 18.94], [0.01, 11.32, 19.86], [2.04, 7.94, 20.81], [2.04, 10.64, 21.75], [0.01, 7.27, 22.68], [0.01, 10.01, 23.66], [2.03, 6.55, 24.75], [2.03, 9.32, 25.53], [2.02, 5.59, 2.28], [2.02, 2.75, 2.73], [2.02, 0.2, 3.99], [4.04, 3.54, 5.02], [4.04, 0.82, 5.93], [2.01, 4.2, 6.91], [2.01, 1.53, 7.79], [4.01, 4.9, 8.76], [4.04, 2.13, 9.79], [2.03, 5.57, 10.82], [2.1, 2.83, 11.71], [4.09, 3.78, 13.57], [1.96, 5.66, 13.6], [1.92, 1.7, 14.26], [4.07, 0.44, 16.21], [4.07, 3.29, 16.63], [4.06, 5.84, 17.91], [2.04, 2.53, 18.93], [2.04, 5.23, 19.84], [4.07, 1.86, 20.81], [4.06, 4.55, 21.73], [2.03, 1.19, 22.68], [2.03, 3.93, 23.66], [4.06, 0.48, 24.76], [4.05, 3.25, 25.53], [4.05, 11.67, 2.28], [4.05, 8.82, 2.73], [4.04, 6.28, 3.99], [6.07, 9.61, 5.03], [6.06, 6.91, 5.92], [4.03, 10.28, 6.89], [4.01, 7.6, 7.78], [6.07, 10.95, 8.81], [6.06, 8.3, 9.78], [4.01, 11.65, 10.66], [4.12, 8.71, 11.65], [6.08, 9.76, 13.69], [4.08, 11.68, 13.75], [4.25, 7.76, 14.26], [6.09, 6.49, 16.19], [6.11, 9.33, 16.69], [6.11, 11.93, 17.93], [4.07, 8.6, 18.95], [4.07, 11.33, 19.87], [6.08, 7.94, 20.81], [6.09, 10.63, 21.74], [4.06, 7.26, 22.68], [4.06, 10.01, 23.66], [6.08, 6.56, 24.76], [6.08, 9.33, 25.53], [2.02, 10.29, 2.73], [2.01, 7.68, 3.65], [-0.01, 10.91, 4.51], [-0.01, 8.27, 5.41], [2.01, 11.64, 6.39], [1.98, 8.98, 7.37], [1.98, 6.22, 8.32], [-0.07, 9.66, 9.23], [0.09, 6.9, 10.11], [1.74, 7.57, 12.26], [-0.98, 6.93, 12.23], [-0.02, 9.99, 15.18], [2.05, 11.63, 15.28], [0.03, 7.89, 16.64], [0.0, 10.53, 17.57], [2.05, 7.28, 18.44], [2.05, 9.97, 19.38], [0.02, 6.58, 20.32], [0.02, 9.29, 21.3], [0.0, 11.99, 22.26], [2.03, 8.59, 23.2], [2.03, 11.36, 24.05], [0.0, 8.03, 24.98], [4.04, 4.21, 2.73], [4.04, 1.6, 3.65], [2.02, 4.83, 4.53], [2.02, 2.19, 5.43], [4.02, 5.57, 6.39], [4.05, 2.85, 7.38], [4.02, 0.16, 8.31], [2.03, 3.54, 9.34], [1.95, 0.89, 10.06], [4.06, 4.18, 11.09], [2.27, 0.31, 12.39], [2.07, 3.89, 15.13], [4.06, 5.57, 15.24], [2.06, 1.82, 16.65], [2.04, 4.45, 17.52], [4.07, 1.24, 18.44], [4.07, 3.87, 19.33], [2.04, 0.51, 20.32], [2.04, 3.21, 21.29], [2.03, 5.91, 22.25], [4.06, 2.51, 23.19], [4.06, 5.28, 24.04], [2.03, 1.95, 24.98], [6.07, 10.29, 2.73], [6.07, 7.68, 3.65], [4.04, 10.9, 4.52], [4.03, 8.27, 5.39], [6.06, 11.62, 6.41], [6.05, 8.93, 7.39], [6.05, 6.27, 8.32], [4.06, 9.6, 9.26], [3.95, 6.95, 10.07], [5.99, 10.28, 11.24], [6.19, 7.72, 12.33], [4.01, 6.26, 12.44], [4.1, 9.94, 15.24], [6.11, 11.59, 15.34], [4.06, 7.88, 16.66], [4.1, 10.55, 17.59], [6.09, 7.3, 18.44], [6.1, 9.95, 19.35], [4.06, 6.58, 20.31], [4.06, 9.29, 21.3], [4.06, 12.0, 22.26], [6.08, 8.59, 23.19], [6.08, 11.35, 24.05], [4.05, 8.03, 24.98], [2.04, 10.19, 12.03]]}, "notes_on_the_results": {"doubts": ["For Cl in place of Ni, with one Ni vacancy, at the boundary: its lowest form has an atom on another element's site, and might come apart. Such forms weren't sought systematically, so other cells may have one that was missed. In r²SCAN, at the relaxations' settings, it lies 0.22 eV under the lowest relaxed form with none, from which its barriers would be that much lower. The relaxed hops of its routes don't pass that form, so its barriers assume equilibrium between the forms, and leaving it may take more.", "For Cl in place of Ni, with one Ni vacancy, at the boundary: its route along [1-10] passes a form with an atom on another element's site, and such routes weren't sought systematically.", "For Cl in place of Ni, with one Ni vacancy, at the boundary: its route along [11-4] passes a form with an atom on another element's site, and such routes weren't sought systematically."]}, "run_times": ["search for forms and paths on the learned potential PET-MAD (167 atoms): 6,589 s on 16 vCPUs (AMD EPYC).", "r²SCAN relaxations of forms, paths and saddles in the DFT code, 13 runs (167 atoms): 12 to 110 s each on one H100.", "force constants on the learned potential PET-MAD, from which DFT's optimiser starts, 11 runs (167 atoms): 41 to 248 s each on 8 vCPUs (AMD EPYC, Intel Xeon).", "search for forms and paths on the learned potential PET-MAD, 11 runs (127 to 167 atoms): 4 to 446 s each on 8 vCPUs (AMD EPYC, Intel Xeon).", "r²SCAN single point, with a search for lower electronic states, in the DFT code, 13 runs (127 to 167 atoms): 33 to 54 s each on one H100.", "PBEsol stresses of the perfect crystal, for its lattice, in the DFT code (2 atoms): 5 s on 16 vCPUs (AMD EPYC).", "PBEsol single point, with a search for lower electronic states, in the DFT code, 3 runs (167 atoms): 21 to 25 s each on one H100.", "RPBE stresses of the perfect crystal, for its lattice, in the DFT code (2 atoms): 7 s on 16 vCPUs (AMD EPYC).", "RPBE single point, with a search for lower electronic states, in the DFT code, 3 runs (167 atoms): 22 to 24 s each on one H100.", "r²SCAN single point, with a search for lower electronic states, in the DFT code, 2 runs (128 to 168 atoms): 32 to 41 s each on one H200.", "PBEsol single point, with a search for lower electronic states, in the DFT code, 3 runs (127 to 168 atoms): 138 to 422 s each on 16 vCPUs (AMD EPYC, Intel Xeon).", "RPBE single point, with a search for lower electronic states, in the DFT code, 3 runs (127 to 168 atoms): 76 to 373 s each on 16 vCPUs (AMD EPYC).", "r²SCAN relaxations of forms, paths and saddles in the DFT code, 3 runs (127 atoms): 383 to 468 s each on 8 vCPUs (AMD EPYC).", "PBEsol single point, with a search for lower electronic states, in the DFT code (128 atoms): 17 s on one H200.", "RPBE single point, with a search for lower electronic states, in the DFT code (128 atoms): 20 s on one H200."]}